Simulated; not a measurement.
{"material": "I4/mmm HfH₂(101) on F-43m AlSb(110)", "family": "metals on semiconductors and insulators", "design": {"substrate": "AlSb", "film": "HfH2", "fit": 1}, "method": "One abrupt interface between two stoichiometric slabs in vacuum, at 0 K, with the film strained to the substrate. Indices are on the axes of each space group's standard setting. Each crystal was relaxed beforehand in r²SCAN+rVV10 in VASP. The learned potential PET-MAD ranked its faces and endings, and with D3 chose the arrangement, and but for magnetic metals and some other magnets set the film's thinning and inner displacements and each slab's far face, which DFT holds as they are. r²SCAN+rVV10 in our DFT code (PAW, 480 eV, dipole correction) relaxed up to 6 Å on each side of the interface, and the same atoms of each slab alone, for up to three pairs of endings. The values are those of the pair with the highest work of separation less the cost of its two cuts, which is the potential's less what the bare slabs gain in DFT. Band edges are those of the unstrained bulk crystals in HSE06, plus any spin–orbit shift from r²SCAN in VASP, lined up by the atoms' potentials in each slab's middle, and followed to the interface along any field there.", "check_against_measurements": {"summary": "The barriers were compared with published measurements on 249 pairs, whatever face was measured and with a pair's two barriers related by its measured gap, and were 0.45 eV off for electrons and 0.53 for holes (root mean square), with the largest misses on wide gaps. Their differences between two substrates under one metal beat predicting none, though for electrons only narrowly without the gaps of over 5 eV, but those between two metals on one substrate didn't: they were 0.44 eV off against 0.38, though 70% of those measured at 0.2 eV or more had the right sign. The works were compared with those of 62 pairs, mostly from liquid drops on ceramics or glass and then raised by 28% (the median by which the solid metals' calculated surface energies exceed their liquids' measured surface tensions), and were 0.76 J/m² too high on average, most of all on nitrides, SiC and diamond, and their differences were worse than predicting none (1.04 against 0.54 J/m²). The dipole is unchecked. Where two metals' barriers were calculated to differ by 0.65 eV or more, the measured difference was typically a third of that, so a ranking of metals is the calculation's, and may not hold in real contacts. The 25 electron barriers that were calculated at 0.6 eV or less, with 1.5 eV or more for holes, were 0.5 eV too low on average. About a fifth of the library was added after this comparison: most of its magnets, ordered alloys and semimetals, every crystal of over 24 atoms, and those with Pr, Nd or a noble gas. Eleven electron barriers with those metals, seven of them Cr's, were then 0.77 eV off, or 0.43 without Cr on BN, which was 2.2 eV too low. Three more were stopped unfinished.", "properties": {"electron barrier": {"bar": "missed, with an error in a change of substrate of 0.63 eV, against a bar of 0.40 and 1.31 for predicting no change", "least_change_taken_as_resolved": "0.65 eV"}, "hole barrier": {"bar": "missed, with an error in a change of substrate of 0.80 eV, against a bar of 0.40 and 1.71 for predicting no change", "least_change_taken_as_resolved": "0.8 eV"}}, "failed": {"a barrier's change between two metals on one substrate": "an error of 0.44 eV, against a bar of 0.40 and 0.38 for predicting no change", "work of separation": "an error in a change of 1.04 J/m², against a bar of 0.45 and 0.54 for predicting no change"}}, "known_limit": "Against measurements of liquid metals on crystals with a gap, this method's works of separation did worse than predicting no change. They are those of ideal, clean faces, and can be many times the measured ones, above all on diamond, SiC and nitrides. Our DFT code often warns that a k-mesh, which is shifted off Γ, lacks the crystal's symmetry. For 107 bulk crystals with that warning, the HSE06 gaps were within 0.1 eV of VASP's. Its effect on the slabs is untested.", "warnings": ["Nothing tests how far the two crystals would react in time, or whether this interface could be grown. Other faces, endings or oxygen contents can give very different values."], "substrate": {"formula": "AlSb", "space_group": "F-43m", "lattice_lengths_A": [6.165, 6.165, 6.165], "face": "(110)", "cells_in_the_ending": 1, "outer_planes_before_relaxing": "AlSb, AlSb at 2.2 Å", "on_the_relaxed_bare_face": "each element's outermost atom lies at a depth of 0.0 Å for Sb and 0.8 Å for Al", "hse06_gap_eV": 1.55, "r2scan_rvv10_gap_without_spin_orbit_coupling_eV": 1.45, "spin_orbit_coupling_included": true, "bare_ionisation_energy_eV": 5.07, "bare_electron_affinity_eV": 3.51}, "film": {"formula": "HfH2", "space_group": "I4/mmm", "lattice_lengths_A": [3.45, 3.45, 4.309], "face": "(101)", "cells_in_the_ending": 1, "outer_planes_before_relaxing": "H, Hf at 0.7 Å, H at 1.3 Å, H at 2.7 Å", "on_the_relaxed_bare_face": "each element's outermost atom lies at a depth of 0.0 Å for H and 0.8 Å for Hf", "note": "The lattice lengths are the unstrained crystal's, and the bare levels the strained film's.", "bare_work_function_eV": 3.71}, "fit": "11 cells of HfH₂(101) on 4 of AlSb(110), with [31-3] along [1-10], in 107.5 Å² and 220 atoms; the film is strained by +3.4% and −0.7% in the plane and −1.2% along its normal", "values": {"electron_barrier_eV": 0.84, "hole_barrier_eV": 0.72, "work_of_separation_J_per_m2": 1.21, "shortest_distance_across_A": 2.19, "interface_dipole_eV": -0.64}, "standard_errors": {}, "definitions": {"electron_barrier_eV": "The substrate's conduction edge less the Fermi level.", "hole_barrier_eV": "The Fermi level less the substrate's valence edge.", "work_of_separation_J_per_m2": "The energy to part the interface into two relaxed slabs, with the film still strained.", "shortest_distance_across_A": "The shortest distance between an atom of the substrate and one of the film.", "interface_dipole_eV": "How far joining raises the film's levels against the substrate's, from where a common vacuum level puts them."}, "search": ["the learned potential PET-MAD, with D3's dispersion, relaxed 32 placings, and has a work of separation of 1.35 J/m² for this one", "AlSb ends, before relaxing and in one cell of its face, in AlSb, AlSb at 2.2 Å", "HfH₂ ends, before relaxing and in one cell of its face, in H, Hf at 0.7 Å, H at 1.3 Å, H at 2.7 Å"], "other_endings": [], "bonding": "shortest distance across 2.19 Å (H–Al, the film's atom first); contacts within 1.17 times their covalent radii and 0.7 Å of both atoms' shortest: Hf–Al 7.4 per nm² at 2.83–3.09 Å, Hf–Sb 10.2 per nm² at 2.93–3.38 Å", "structure": {"cell_A": [[8.719, 0.0, 0.0], [0.0, 12.33, 0.0], [0.0, 0.0, 48.0]], "symbols": "Al Sb Al Sb Al Sb Al Sb Al Sb Al Sb Al Sb Al Sb Al Sb Al Sb Al Sb Al Sb Al Sb Al Sb Al Sb Al Sb Al Sb Al Sb Al Sb Al Sb Al Sb Al Sb Al Sb Al Sb Al Sb Al Sb Al Sb Al Sb Al Sb Al Sb Al Sb Al Sb Al Sb Al Sb Al Sb Al Sb Al Sb Al Sb Al Sb Al Sb Al Sb Al Sb Al Sb Al Sb H Hf H H Hf H H Hf H H Hf H H Hf H H Hf H H Hf H H Hf H H Hf H H Hf H H Hf H H Hf H H Hf H H Hf H H Hf H H Hf H H Hf H H Hf H H Hf H H Hf H H Hf H H Hf H H Hf H H Hf H H Hf H H Hf H H Hf H H Hf H H Hf H H Hf H H Hf H H Hf H H Hf H H Hf H H Hf H H Hf H H Hf H H Hf H H Hf H H Hf H H Hf H H Hf H H Hf H H Hf H", "substrate_atoms": 88, "positions_from_the_learned_potential_A": [[8.71, 0.49, 8.18], [2.18, 1.73, 7.37], [2.18, 3.06, 9.69], [0.0, 4.61, 9.83], [8.72, 0.02, 11.99], [2.18, 1.57, 11.95], [2.18, 3.08, 14.15], [0.0, 4.62, 14.15], [0.0, 0.0, 16.33], [2.18, 1.54, 16.33], [2.18, 3.08, 18.51], [0.0, 4.62, 18.51], [0.0, 0.0, 20.69], [2.18, 1.54, 20.69], [2.18, 3.08, 22.87], [0.0, 4.62, 22.87], [0.02, 0.09, 24.99], [2.2, 1.62, 25.12], [2.23, 2.88, 27.52], [0.1, 4.56, 27.39], [7.76, 11.95, 29.48], [2.26, 0.78, 29.36], [8.71, 6.65, 8.18], [2.18, 7.9, 7.37], [2.18, 9.22, 9.69], [0.0, 10.77, 9.83], [8.72, 6.19, 11.99], [2.18, 7.74, 11.95], [2.18, 9.25, 14.15], [0.0, 10.79, 14.15], [0.0, 6.17, 16.33], [2.18, 7.71, 16.33], [2.18, 9.25, 18.51], [0.0, 10.79, 18.51], [0.0, 6.17, 20.69], [2.18, 7.71, 20.69], [2.18, 9.25, 22.87], [0.0, 10.79, 22.87], [0.03, 6.03, 25.1], [2.1, 7.67, 25.01], [2.08, 9.4, 26.99], [8.6, 10.89, 27.14], [0.28, 6.29, 29.44], [2.36, 8.11, 29.29], [4.35, 0.49, 8.18], [6.54, 1.73, 7.37], [6.54, 3.06, 9.69], [4.36, 4.61, 9.83], [4.36, 0.02, 11.99], [6.54, 1.57, 11.95], [6.54, 3.08, 14.15], [4.36, 4.62, 14.15], [4.36, 0.0, 16.33], [6.54, 1.54, 16.33], [6.54, 3.08, 18.51], [4.36, 4.62, 18.51], [4.36, 0.0, 20.69], [6.54, 1.54, 20.69], [6.54, 3.08, 22.87], [4.36, 4.62, 22.87], [4.38, 0.11, 24.97], [6.57, 1.63, 25.08], [6.5, 3.23, 27.22], [4.3, 4.69, 27.31], [4.99, 11.41, 29.35], [5.93, 1.71, 29.32], [4.35, 6.65, 8.18], [6.54, 7.9, 7.37], [6.54, 9.22, 9.69], [4.36, 10.77, 9.83], [4.36, 6.19, 11.99], [6.54, 7.74, 11.95], [6.54, 9.25, 14.15], [4.36, 10.79, 14.15], [4.36, 6.17, 16.33], [6.54, 7.71, 16.33], [6.54, 9.25, 18.51], [4.36, 10.79, 18.51], [4.36, 6.17, 20.69], [6.54, 7.71, 20.69], [6.54, 9.25, 22.87], [4.36, 10.79, 22.87], [4.27, 6.14, 25.05], [6.55, 7.52, 24.95], [6.56, 9.24, 26.88], [4.37, 10.68, 26.93], [4.53, 6.47, 29.29], [6.84, 8.12, 29.31], [6.2, 8.4, 40.63], [8.08, 8.04, 39.85], [4.46, 8.8, 39.21], [8.36, 8.1, 37.86], [4.73, 8.86, 37.15], [6.65, 8.5, 36.51], [4.95, 8.9, 35.13], [6.86, 8.54, 34.47], [0.05, 8.16, 33.75], [7.0, 8.54, 32.45], [6.5, 10.38, 31.59], [5.15, 8.9, 31.29], [8.58, 6.16, 40.63], [1.74, 5.79, 39.85], [6.84, 6.56, 39.21], [2.02, 5.85, 37.86], [7.11, 6.62, 37.15], [0.31, 6.26, 36.51], [7.34, 6.66, 35.14], [0.53, 6.3, 34.51], [2.44, 5.94, 33.78], [0.72, 6.28, 32.51], [0.18, 8.15, 31.67], [7.61, 6.61, 31.49], [0.66, 9.52, 40.63], [2.53, 9.16, 39.85], [7.63, 9.92, 39.21], [2.81, 9.22, 37.86], [7.9, 9.99, 37.15], [1.1, 9.62, 36.51], [8.11, 10.01, 35.13], [1.29, 9.66, 34.47], [3.19, 9.28, 33.83], [1.4, 9.72, 32.42], [0.93, 11.61, 31.68], [8.45, 10.04, 31.1], [3.03, 7.28, 40.63], [4.91, 6.91, 39.85], [1.29, 7.68, 39.21], [5.19, 6.98, 37.86], [1.56, 7.74, 37.15], [3.48, 7.38, 36.51], [1.78, 7.79, 35.13], [3.69, 7.4, 34.51], [5.59, 7.04, 33.87], [3.86, 7.39, 32.49], [3.32, 9.36, 31.81], [2.07, 7.8, 31.89], [5.41, 5.03, 40.63], [7.29, 4.67, 39.85], [3.66, 5.44, 39.21], [7.57, 4.73, 37.86], [3.94, 5.5, 37.15], [5.85, 5.13, 36.51], [4.16, 5.52, 35.14], [6.08, 5.15, 34.52], [7.99, 4.82, 33.86], [6.29, 5.17, 32.5], [5.73, 7.02, 31.85], [4.5, 5.57, 31.05], [7.79, 2.79, 40.63], [0.95, 2.43, 39.85], [6.04, 3.2, 39.21], [1.23, 2.49, 37.86], [6.32, 3.26, 37.15], [8.23, 2.89, 36.51], [6.54, 3.27, 35.14], [8.47, 2.92, 34.53], [1.65, 2.55, 33.81], [8.68, 2.95, 32.51], [8.23, 4.79, 31.85], [6.97, 3.41, 31.22], [2.24, 3.91, 40.63], [4.12, 3.55, 39.85], [0.49, 4.32, 39.21], [4.4, 3.61, 37.86], [0.77, 4.38, 37.15], [2.68, 4.01, 36.51], [1.01, 4.41, 35.14], [2.91, 4.04, 34.49], [4.82, 3.68, 33.79], [3.12, 4.09, 32.45], [2.6, 5.91, 31.72], [1.33, 4.43, 31.04], [4.62, 1.67, 40.63], [6.5, 1.31, 39.85], [2.87, 2.08, 39.21], [6.78, 1.37, 37.86], [3.15, 2.14, 37.15], [5.06, 1.77, 36.51], [3.36, 2.16, 35.13], [5.26, 1.8, 34.49], [7.17, 1.43, 33.86], [5.44, 1.86, 32.48], [5.06, 3.71, 31.75], [3.73, 2.36, 31.22], [7.0, 11.76, 40.63], [0.15, 11.4, 39.85], [5.25, 12.17, 39.21], [0.43, 11.46, 37.86], [5.52, 12.23, 37.15], [7.44, 11.86, 36.51], [5.74, 12.25, 35.13], [7.65, 11.87, 34.48], [0.82, 11.53, 33.77], [7.8, 11.89, 32.49], [7.39, 1.49, 31.84], [6.07, 12.32, 31.48], [1.45, 0.55, 40.63], [3.32, 0.19, 39.85], [8.42, 0.96, 39.21], [3.6, 0.25, 37.86], [8.69, 1.02, 37.15], [1.89, 0.65, 36.51], [0.2, 1.02, 35.14], [2.11, 0.67, 34.47], [4.01, 0.31, 33.77], [2.27, 0.72, 32.47], [1.86, 2.62, 31.76], [0.51, 1.2, 31.34], [3.83, 10.64, 40.63], [5.7, 10.28, 39.85], [2.08, 11.04, 39.21], [5.98, 10.34, 37.86], [2.35, 11.11, 37.15], [4.27, 10.74, 36.51], [2.57, 11.12, 35.13], [4.49, 10.78, 34.47], [6.38, 10.42, 33.74], [4.62, 10.83, 32.44], [4.15, 0.42, 31.67], [2.84, 11.17, 31.23]], "relaxed_positions_A": [[8.71, 0.49, 8.18], [2.18, 1.73, 7.37], [2.18, 3.06, 9.69], [0.0, 4.61, 9.83], [8.72, 0.02, 11.99], [2.18, 1.57, 11.95], [2.18, 3.08, 14.15], [0.0, 4.62, 14.15], [0.0, 0.0, 16.33], [2.18, 1.54, 16.33], [2.18, 3.08, 18.51], [0.0, 4.62, 18.51], [0.0, 0.0, 20.69], [2.18, 1.54, 20.69], [2.18, 3.08, 22.87], [0.0, 4.62, 22.87], [-0.03, 0.17, 24.96], [2.19, 1.65, 25.15], [2.23, 2.9, 27.6], [0.11, 4.59, 27.42], [7.86, 11.93, 29.49], [2.25, 0.69, 29.36], [8.71, 6.65, 8.18], [2.18, 7.9, 7.37], [2.18, 9.22, 9.69], [0.0, 10.77, 9.83], [8.72, 6.19, 11.99], [2.18, 7.74, 11.95], [2.18, 9.25, 14.15], [0.0, 10.79, 14.15], [0.0, 6.17, 16.33], [2.18, 7.71, 16.33], [2.18, 9.25, 18.51], [0.0, 10.79, 18.51], [0.0, 6.17, 20.69], [2.18, 7.71, 20.69], [2.18, 9.25, 22.87], [0.0, 10.79, 22.87], [0.02, 6.04, 25.11], [2.11, 7.68, 25.0], [1.99, 9.52, 26.9], [8.49, 10.95, 27.06], [0.33, 6.37, 29.41], [2.2, 8.38, 29.21], [4.35, 0.49, 8.18], [6.54, 1.73, 7.37], [6.54, 3.06, 9.69], [4.36, 4.61, 9.83], [4.36, 0.02, 11.99], [6.54, 1.57, 11.95], [6.54, 3.08, 14.15], [4.36, 4.62, 14.15], [4.36, 0.0, 16.33], [6.54, 1.54, 16.33], [6.54, 3.08, 18.51], [4.36, 4.62, 18.51], [4.36, 0.0, 20.69], [6.54, 1.54, 20.69], [6.54, 3.08, 22.87], [4.36, 4.62, 22.87], [4.38, 0.14, 24.96], [6.52, 1.72, 25.11], [6.45, 3.32, 27.3], [4.24, 4.78, 27.43], [5.04, 11.44, 29.32], [6.06, 1.66, 29.33], [4.35, 6.65, 8.18], [6.54, 7.9, 7.37], [6.54, 9.22, 9.69], [4.36, 10.77, 9.83], [4.36, 6.19, 11.99], [6.54, 7.74, 11.95], [6.54, 9.25, 14.15], [4.36, 10.79, 14.15], [4.36, 6.17, 16.33], [6.54, 7.71, 16.33], [6.54, 9.25, 18.51], [4.36, 10.79, 18.51], [4.36, 6.17, 20.69], [6.54, 7.71, 20.69], [6.54, 9.25, 22.87], [4.36, 10.79, 22.87], [4.26, 6.11, 25.09], [6.53, 7.52, 24.94], [6.5, 9.22, 26.91], [4.34, 10.72, 26.91], [4.28, 6.68, 29.42], [6.83, 8.03, 29.3], [6.14, 8.29, 40.69], [8.02, 7.93, 39.91], [4.39, 8.7, 39.27], [8.3, 7.99, 37.91], [4.67, 8.76, 37.21], [6.58, 8.39, 36.57], [4.96, 8.84, 35.19], [6.88, 8.49, 34.52], [0.06, 8.11, 33.83], [7.03, 8.51, 32.48], [6.51, 10.37, 31.6], [5.16, 8.86, 31.28], [8.52, 6.05, 40.69], [1.68, 5.69, 39.91], [6.77, 6.46, 39.27], [1.96, 5.75, 37.91], [7.05, 6.52, 37.21], [0.24, 6.15, 36.57], [7.35, 6.61, 35.19], [0.56, 6.24, 34.57], [2.48, 5.87, 33.9], [0.78, 6.28, 32.58], [0.24, 8.12, 31.73], [7.65, 6.59, 31.5], [0.59, 9.42, 40.69], [2.47, 9.05, 39.91], [7.57, 9.82, 39.27], [2.75, 9.11, 37.91], [7.84, 9.88, 37.21], [1.04, 9.52, 36.57], [8.13, 9.94, 35.17], [1.34, 9.58, 34.53], [3.22, 9.22, 33.88], [1.43, 9.66, 32.46], [0.94, 11.61, 31.79], [8.46, 10.02, 31.15], [2.97, 7.17, 40.69], [4.85, 6.81, 39.91], [1.22, 7.58, 39.27], [5.13, 6.87, 37.91], [1.5, 7.64, 37.21], [3.41, 7.27, 36.57], [1.8, 7.72, 35.18], [3.74, 7.35, 34.58], [5.63, 6.98, 33.91], [3.89, 7.35, 32.57], [3.35, 9.28, 31.85], [2.12, 7.71, 31.69], [5.35, 4.93, 40.69], [7.23, 4.57, 39.91], [3.6, 5.34, 39.27], [7.51, 4.63, 37.91], [3.88, 5.4, 37.21], [5.79, 5.03, 36.57], [4.18, 5.46, 35.2], [6.13, 5.1, 34.59], [8.03, 4.76, 33.93], [6.34, 5.14, 32.55], [5.75, 6.97, 31.87], [4.57, 5.42, 31.2], [7.73, 2.69, 40.69], [0.88, 2.33, 39.91], [5.98, 3.1, 39.27], [1.16, 2.39, 37.91], [6.25, 3.16, 37.21], [8.17, 2.79, 36.57], [6.55, 3.2, 35.21], [8.51, 2.86, 34.59], [1.67, 2.49, 33.86], [8.71, 2.91, 32.54], [8.3, 4.79, 31.94], [7.03, 3.39, 31.3], [2.18, 3.81, 40.69], [4.05, 3.45, 39.91], [0.43, 4.22, 39.27], [4.33, 3.51, 37.91], [0.71, 4.28, 37.21], [2.62, 3.91, 36.57], [1.02, 4.35, 35.2], [2.94, 3.97, 34.56], [4.85, 3.61, 33.9], [3.18, 4.0, 32.53], [2.71, 5.84, 31.88], [1.41, 4.39, 31.13], [4.56, 1.57, 40.69], [6.43, 1.21, 39.91], [2.81, 1.97, 39.27], [6.71, 1.27, 37.91], [3.08, 2.04, 37.21], [5.0, 1.67, 36.57], [3.37, 2.08, 35.19], [5.3, 1.72, 34.56], [7.2, 1.36, 33.92], [5.46, 1.75, 32.55], [5.13, 3.65, 31.91], [3.78, 2.31, 31.24], [6.93, 11.66, 40.69], [0.09, 11.3, 39.91], [5.19, 12.06, 39.27], [0.37, 11.36, 37.91], [5.46, 12.12, 37.21], [7.38, 11.76, 36.57], [5.75, 12.17, 35.17], [7.68, 11.8, 34.54], [0.85, 11.46, 33.84], [7.79, 11.84, 32.54], [7.44, 1.47, 31.92], [6.07, 12.28, 31.49], [1.39, 0.45, 40.69], [3.26, 0.09, 39.91], [8.36, 0.85, 39.27], [3.54, 0.15, 37.91], [8.63, 0.92, 37.21], [1.83, 0.55, 36.57], [0.2, 0.95, 35.2], [2.14, 0.61, 34.54], [4.03, 0.26, 33.82], [2.29, 0.68, 32.52], [1.9, 2.58, 31.82], [0.52, 1.2, 31.34], [3.76, 10.54, 40.69], [5.64, 10.17, 39.91], [2.02, 10.94, 39.27], [5.92, 10.23, 37.91], [2.29, 11.0, 37.21], [4.21, 10.64, 36.57], [2.58, 11.06, 35.18], [4.52, 10.72, 34.52], [6.4, 10.37, 33.8], [4.63, 10.77, 32.48], [4.15, 0.35, 31.7], [2.82, 11.12, 31.28]], "largest_force_eV_per_A": 0.05}, "run_times": ["structure search with the learned potential PET-MAD and D3 (220 atoms): 320 s on 16 vCPUs (Intel Xeon).", "r²SCAN+rVV10 potentials and edges of a bulk crystal in our DFT code (2 atoms): 8 s on 16 vCPUs (AMD EPYC).", "HSE06 band edges of a bulk crystal in our DFT code (2 atoms): 15 s on 16 vCPUs (AMD EPYC).", "r²SCAN+rVV10 relaxation of a slab in our DFT code, 3 runs (88 to 220 atoms): 52 to 1,034 s each on 16 vCPUs (AMD EPYC).", "r²SCAN+rVV10 single point of a slab in our DFT code, 3 runs (88 to 220 atoms): 104 to 849 s each on 16 vCPUs (AMD EPYC, Intel Xeon)."]}